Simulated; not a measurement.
{"series": "Ir in place of Al at the dislocations of Al", "what_changes": "the dislocation", "about": "These values are gathered from the members' own records, and the series may have further members that aren't given here. A pair of members is compared in the methods that have both. The methods disagree on it if two put it in opposite orders, each by more than any stated margin, and it's otherwise too close to tell if one is within that margin. Signs are counted likewise. A percentage is null where the mean size is within the margin. Agreement between methods doesn't show that they're right.", "quantities": [{"quantity": "the binding energy at the best place found, in eV (positive for attraction)", "methods_and_checks": ["Plane-wave PAW DFT, on periodic arrays of dislocations 1 to 4 nm apart. PBEsol relaxed the structures, or RPBE those of Fe, Co and Ni, and the other methods are single points. This kind of calculation narrowly missed its check against measurements. r²SCAN gave 9 of 13 bindings within a factor of 1.5 (median error 18%), while H in Al, N in Fe, O in Ta and Ag in Al were 36 to 70% too weak. Differences between like cases had 13 of 16 signs right, but a median error of 53%, where 50% was allowed. That covers only the hosts Al, Fe, Ni, Cu, Ag, Ta and W."], "members": [{"member": "1/2⟨110⟩ 60° dislocation", "PBEsol": 0.31, "r²SCAN": 0.29, "RPBE": 0.31}, {"member": "1/2⟨110⟩ edge dislocation", "PBEsol": 0.29, "r²SCAN": 0.28, "RPBE": 0.29}], "agreement": {"margin": 0.03, "all methods": {"on_each_member's_sign": {"agree": 2, "disagree": 0}, "on_each_pair's_order": {"agree": 0, "disagree": 0, "too_close_to_tell": 1}}, "r²SCAN against PBEsol": {"on_each_member's_sign": {"agree": 2, "disagree": 0}, "on_each_pair's_order": {"agree": 0, "disagree": 0, "too_close_to_tell": 1}, "mean_difference": -0.015, "mean_absolute_difference_as_percent_of_the_mean_size": 5.0, "mean_absolute_difference_in_changes_between_members_as_percent_of_their_mean_size": null}, "RPBE against PBEsol": {"on_each_member's_sign": {"agree": 2, "disagree": 0}, "on_each_pair's_order": {"agree": 0, "disagree": 0, "too_close_to_tell": 1}, "mean_difference": 0.0, "mean_absolute_difference_as_percent_of_the_mean_size": 0.0, "mean_absolute_difference_in_changes_between_members_as_percent_of_their_mean_size": null}}}]}